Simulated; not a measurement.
{"material": "R-3m LaCuO₂(01-12) on P6₃/mmc MoTe₂(0001)", "family": "junctions of semiconductors and insulators", "design": {"substrate": "MoTe2", "film": "LaCuO2", "fit": 1}, "method": "One abrupt interface between two stoichiometric slabs in vacuum, at 0 K, with the film strained to the substrate. Indices are on the axes of each space group's standard setting. Each crystal was relaxed beforehand in r²SCAN+rVV10 in VASP. The learned potential PET-MAD ranked its faces and endings, and with D3 chose the arrangement, and but for magnetic metals and some other magnets set the film's thinning and inner displacements and each slab's far face, which DFT holds as they are. r²SCAN+rVV10 in our DFT code (PAW, 480 eV, dipole correction) relaxed up to 6 Å on each side of the interface, and the same atoms of each slab alone, for up to three pairs of endings. The values are those of the pair with the highest work of separation less the cost of its two cuts, which is the potential's less what the bare slabs gain in DFT. Band edges are those of the unstrained bulk crystals in HSE06, plus any spin–orbit shift from r²SCAN in VASP, lined up by the atoms' potentials in each slab's middle, and followed to the interface along any field there.", "check_against_measurements": {"summary": "The valence offsets were compared with published measurements on 103 pairs, whatever face was measured, and the conduction offsets on 40, many of them derived from measured gaps. They were 0.91 and 0.93 eV off (root mean square). Half of the valence offsets were within 0.38 eV, but 19 missed by over 1 eV, and the worst by 3.9 eV. Sorted afterwards, those with a face that is said to be made neutral by a partly filled plane, or with a warning of a field, did no better than predicting no change, and those with a gap of over 6 eV were about 1.2 eV off. The work and the dipole are unchecked. About a fifth of the library was added after this comparison: most of its magnets, ordered alloys and semimetals, every crystal of over 24 atoms, and those with Pr, Nd or a noble gas.", "properties": {"valence offset": {"bar": "missed, with a mean error in a change of 0.92 eV, against a bar of 0.35 and 1.76 for predicting no change", "least_change_taken_as_resolved": "0.95 eV"}, "conduction offset": {"bar": "missed, with a mean error in a change of 0.70 eV, against a bar of 0.35 and 1.42 for predicting no change", "least_change_taken_as_resolved": "0.95 eV"}}}, "known_limit": "Our DFT code often warns that a k-mesh, which is shifted off Γ, lacks the crystal's symmetry. For 107 bulk crystals with that warning, the HSE06 gaps were within 0.1 eV of VASP's. Its effect on the slabs is untested.", "warnings": ["Nothing tests how far the two crystals would react in time, or whether this interface could be grown. Other faces, endings or oxygen contents can give very different values."], "substrate": {"formula": "MoTe2", "space_group": "P6_3/mmc", "lattice_lengths_A": [3.546, 3.546, 14.239], "face": "(0001)", "cells_in_the_ending": 1, "outer_planes_before_relaxing": "Te, Mo at 1.8 Å", "on_the_relaxed_bare_face": "each element's outermost atom lies at a depth of 0.0 Å for Te and 1.8 Å for Mo", "hse06_gap_eV": 1.21, "r2scan_rvv10_gap_without_spin_orbit_coupling_eV": 0.9, "spin_orbit_coupling_included": true, "bare_ionisation_energy_eV": 5.14, "bare_electron_affinity_eV": 3.93}, "film": {"formula": "LaCuO2", "space_group": "R-3m", "lattice_lengths_A": [3.832, 3.832, 16.906], "face": "(01-12)", "cells_in_the_ending": 1, "outer_planes_before_relaxing": "O, LaCu at 0.7 Å, O at 1.3 Å", "on_the_relaxed_bare_face": "each element's outermost atom lies at a depth of 0.0 Å for O, 0.7 Å for La and 0.7 Å for Cu", "note": "The lattice lengths are the unstrained crystal's, and the bare levels the strained film's.", "hse06_gap_eV": 3.82, "r2scan_rvv10_gap_without_spin_orbit_coupling_eV": 2.72, "spin_orbit_coupling_included": true, "bare_ionisation_energy_eV": 5.56, "bare_electron_affinity_eV": 1.74}, "fit": "5 cells of LaCuO₂(01-12) on 10 of MoTe₂(0001), with [4-1-3-1] along [5-4-10], in 108.9 Å² and 240 atoms; the film is strained by −1.6% and −4.6% in the plane and +3.5% along its normal", "values": {"valence_offset_eV": -0.59, "conduction_offset_eV": 2.02, "work_of_separation_J_per_m2": 0.4, "shortest_distance_across_A": 3.09, "interface_dipole_eV": -0.17, "alignment": "straddling (type I), with the lower conduction edge in MoTe₂ and the higher valence edge in MoTe₂"}, "standard_errors": {}, "definitions": {"valence_offset_eV": "The film's valence edge less the substrate's.", "conduction_offset_eV": "The film's conduction edge less the substrate's.", "work_of_separation_J_per_m2": "The energy to part the interface into two relaxed slabs, with the film still strained.", "shortest_distance_across_A": "The shortest distance between an atom of the substrate and one of the film.", "interface_dipole_eV": "How far joining raises the film's levels against the substrate's, from where a common vacuum level puts them."}, "search": ["the learned potential PET-MAD, with D3's dispersion, relaxed 32 placings, and has a work of separation of 0.47 J/m² for this one", "MoTe₂ ends, before relaxing and in one cell of its face, in Te, Mo at 1.8 Å", "LaCuO₂ ends, before relaxing and in one cell of its face, in O, LaCu at 0.7 Å, O at 1.3 Å"], "other_endings": [], "bonding": "shortest distance across 3.09 Å (O–Te, the film's atom first); contacts within 1.17 times their covalent radii and 0.7 Å of both atoms' shortest: La–Te 5.5 per nm² at 3.61–3.99 Å", "structure": {"cell_A": [[-1.773, 9.212, 0.0], [-10.637, -6.142, 0.0], [0.0, 0.0, 60.48]], "symbols": "Te Mo Te Te Mo Te Te Mo Te Te Mo Te Te Mo Te Te Mo Te Te Mo Te Te Mo Te Te Mo Te Te Mo Te Te Mo Te Te Mo Te Te Mo Te Te Mo Te Te Mo Te Te Mo Te Te Mo Te Te Mo Te Te Mo Te Te Mo Te Te Mo Te Te Mo Te Te Mo Te Te Mo Te Te Mo Te Te Mo Te Te Mo Te Te Mo Te Te Mo Te Te Mo Te Te Mo Te Te Mo Te Te Mo Te Te Mo Te Te Mo Te Te Mo Te Te Mo Te Te Mo Te Te Mo Te Te Mo Te O La Cu O O La Cu O O La Cu O O La Cu O O La Cu O O La Cu O O La Cu O O La Cu O O La Cu O O La Cu O O La Cu O O La Cu O O La Cu O O La Cu O O La Cu O O La Cu O O La Cu O O La Cu O O La Cu O O La Cu O O La Cu O O La Cu O O La Cu O O La Cu O O La Cu O O La Cu O O La Cu O O La Cu O O La Cu O O La Cu O", "substrate_atoms": 120, "positions_from_the_learned_potential_A": [[-7.1, -2.05, 7.82], [-8.87, -1.02, 9.61], [-7.1, -2.05, 11.4], [-8.86, -1.02, 14.88], [-7.09, -2.05, 16.68], [-8.86, -1.02, 18.47], [-7.09, -2.05, 22.0], [-8.86, -1.02, 23.79], [-7.09, -2.05, 25.59], [-8.86, -1.03, 29.08], [-7.06, -2.04, 30.85], [-8.83, -1.02, 32.64], [-8.87, 1.02, 7.82], [-10.64, 2.05, 9.61], [-8.87, 1.02, 11.4], [-10.64, 2.05, 14.88], [-8.86, 1.02, 16.68], [-10.64, 2.05, 18.47], [-8.86, 1.02, 22.0], [-10.64, 2.05, 23.79], [-8.86, 1.02, 25.59], [-10.63, 2.06, 29.09], [-8.85, 1.03, 30.86], [-10.61, 2.05, 32.68], [-3.55, -2.05, 7.82], [-5.33, -1.02, 9.61], [-3.55, -2.05, 11.4], [-5.32, -1.02, 14.88], [-3.55, -2.05, 16.68], [-5.32, -1.02, 18.47], [-3.55, -2.05, 22.0], [-5.32, -1.02, 23.79], [-3.55, -2.05, 25.59], [-5.29, -1.01, 29.07], [-3.54, -2.04, 30.88], [-5.31, -1.01, 32.67], [-5.32, 1.02, 7.82], [-7.1, 2.05, 9.61], [-5.32, 1.02, 11.4], [-7.09, 2.05, 14.88], [-5.32, 1.02, 16.68], [-7.09, 2.05, 18.47], [-5.32, 1.02, 22.0], [-7.09, 2.05, 23.79], [-5.32, 1.02, 25.59], [-7.08, 2.04, 29.07], [-5.31, 1.02, 30.86], [-7.08, 2.04, 32.64], [-7.1, 4.09, 7.82], [-7.1, -4.09, 9.61], [-7.1, 4.09, 11.4], [-8.86, 5.12, 14.88], [-7.09, 4.09, 16.68], [-8.86, 5.12, 18.47], [-7.09, 4.09, 22.0], [-8.86, 5.12, 23.79], [-7.09, 4.09, 25.59], [-8.85, 5.11, 29.08], [-7.06, 4.09, 30.85], [-8.82, 5.13, 32.64], [-1.78, 1.02, 7.82], [-3.55, 2.05, 9.61], [-1.78, 1.02, 11.4], [-3.55, 2.05, 14.88], [-1.77, 1.02, 16.68], [-3.55, 2.05, 18.47], [-1.77, 1.02, 22.0], [-3.55, 2.05, 23.79], [-1.77, 1.02, 25.59], [-3.52, 2.07, 29.09], [-1.74, 1.04, 30.88], [-3.53, 2.06, 32.65], [-3.55, 4.09, 7.82], [-5.33, 5.12, 9.61], [-3.55, 4.09, 11.4], [-5.32, 5.12, 14.88], [-3.55, 4.09, 16.68], [-5.32, 5.12, 18.47], [-3.55, 4.09, 22.0], [-5.32, 5.12, 23.79], [-3.55, 4.09, 25.59], [-5.29, 5.13, 29.08], [-3.53, 4.12, 30.89], [-5.31, 5.13, 32.68], [-8.87, -5.12, 7.82], [-10.64, -4.09, 9.61], [-8.87, -5.12, 11.4], [-10.64, -4.09, 14.88], [-8.86, -5.12, 16.68], [-10.64, -4.09, 18.47], [-8.86, -5.12, 22.0], [-10.64, -4.09, 23.79], [-8.86, -5.12, 25.59], [-10.62, -4.09, 29.09], [-8.85, -5.11, 30.89], [-10.62, -4.09, 32.7], [-10.64, -2.05, 7.82], [-1.78, 5.12, 9.61], [-10.64, -2.05, 11.4], [-1.77, 5.12, 14.88], [-10.64, -2.05, 16.68], [-1.77, 5.12, 18.47], [-10.64, -2.05, 22.0], [-1.77, 5.12, 23.79], [-10.64, -2.05, 25.59], [-1.75, 5.12, 29.09], [-10.63, -2.05, 30.89], [-1.75, 5.12, 32.69], [-1.78, 7.17, 7.82], [-1.78, -1.02, 9.61], [-1.78, 7.16, 11.4], [-3.55, 8.19, 14.88], [-1.77, 7.17, 16.68], [-3.55, 8.19, 18.47], [-1.77, 7.17, 22.0], [-3.55, 8.19, 23.79], [-1.77, 7.17, 25.59], [-3.52, 8.2, 29.1], [-1.75, 7.16, 30.89], [-1.76, -1.01, 32.65], [-4.03, 2.84, 52.66], [-3.38, 0.73, 52.03], [-2.93, 4.02, 51.91], [-9.6, -3.39, 51.24], [-3.24, 0.89, 49.69], [-1.61, 5.43, 48.88], [-2.13, 2.06, 48.9], [-1.03, 3.23, 48.11], [-1.44, 5.62, 46.45], [-0.88, 3.42, 45.7], [-4.24, 2.5, 45.69], [-0.31, 1.23, 44.94], [-0.81, 3.53, 43.25], [-3.08, 3.79, 42.5], [-10.34, -1.44, 42.5], [-2.51, 1.59, 41.75], [-2.92, 3.98, 40.09], [-2.35, 1.77, 39.32], [-1.83, 5.13, 39.25], [-8.51, -2.28, 38.49], [-2.13, 2.02, 36.98], [-11.15, 0.4, 36.1], [-0.99, 3.21, 36.32], [-10.52, -1.76, 35.58], [-7.93, -1.46, 52.66], [-7.28, -3.57, 52.03], [-6.83, -0.28, 51.91], [-2.86, -1.54, 51.24], [-7.14, -3.41, 49.69], [-5.51, 1.13, 48.88], [-6.03, -2.24, 48.9], [-4.93, -1.07, 48.11], [-5.34, 1.32, 46.45], [-4.78, -0.88, 45.7], [-8.15, -1.8, 45.69], [-5.99, 6.14, 44.94], [-4.71, -0.77, 43.25], [-6.98, -0.51, 42.5], [-3.61, 0.41, 42.5], [-6.41, -2.71, 41.75], [-6.83, -0.31, 40.09], [-6.26, -2.53, 39.31], [-5.73, 0.85, 39.27], [-1.79, -0.44, 38.48], [-6.01, -2.23, 36.98], [-4.41, 2.25, 36.15], [-4.88, -1.04, 36.28], [-3.77, 0.11, 35.52], [-1.2, 0.38, 52.66], [-2.32, 7.48, 52.03], [-10.74, -4.58, 51.91], [-8.53, 3.37, 51.24], [-2.17, 7.65, 49.69], [-9.41, -3.17, 48.88], [-11.7, 2.67, 48.9], [-10.61, 3.84, 48.11], [-9.24, -2.98, 46.45], [-10.45, 4.03, 45.7], [-1.41, 0.04, 45.69], [-9.89, 1.84, 44.94], [-10.38, 4.14, 43.25], [-10.88, -4.81, 42.5], [-7.51, -3.89, 42.5], [-12.09, 2.21, 41.75], [-10.71, -4.62, 40.08], [-11.95, 2.35, 39.32], [-9.62, -3.47, 39.25], [-7.45, 4.49, 38.47], [-11.73, 2.6, 36.98], [-8.3, -2.03, 36.13], [-10.56, 3.82, 36.44], [-7.68, -4.2, 35.76], [-6.87, 5.3, 52.66], [-6.22, 3.18, 52.03], [-5.77, 6.48, 51.91], [-1.8, 5.21, 51.24], [-6.07, 3.35, 49.69], [-2.67, -1.32, 48.88], [-4.97, 4.52, 48.9], [-3.87, 5.68, 48.11], [-2.51, -1.14, 46.45], [-3.72, 5.88, 45.7], [-7.08, 4.95, 45.69], [-3.15, 3.68, 44.94], [-3.64, 5.98, 43.25], [-5.92, 6.24, 42.5], [-2.54, 7.16, 42.5], [-5.35, 4.05, 41.75], [-5.75, 6.44, 40.09], [-5.21, 4.21, 39.32], [-2.9, -1.61, 39.26], [-11.36, 0.16, 38.48], [-4.94, 4.49, 36.99], [-1.57, -0.2, 36.12], [-3.81, 5.68, 36.31], [-2.72, 6.85, 35.55], [-10.77, 1.0, 52.66], [-10.12, -1.12, 52.03], [-9.67, 2.18, 51.91], [-5.7, 0.91, 51.24], [-9.97, -0.95, 49.69], [-8.35, 3.59, 48.88], [-8.87, 0.22, 48.9], [-7.77, 1.38, 48.11], [-8.18, 3.77, 46.45], [-7.62, 1.58, 45.7], [-10.98, 0.65, 45.69], [-7.05, -0.62, 44.94], [-7.54, 1.68, 43.25], [-9.82, 1.94, 42.5], [-6.44, 2.86, 42.5], [-9.25, -0.25, 41.75], [-9.66, 2.15, 40.07], [-9.11, -0.08, 39.32], [-8.58, 3.31, 39.22], [-4.61, 2.01, 38.51], [-8.88, 0.18, 36.98], [-7.2, 4.77, 36.11], [-7.75, 1.41, 36.37], [-6.62, 2.6, 35.7]], "relaxed_positions_A": [[-7.1, -2.05, 7.82], [-8.87, -1.02, 9.61], [-7.1, -2.05, 11.4], [-8.86, -1.02, 14.88], [-7.09, -2.05, 16.68], [-8.86, -1.02, 18.47], [-7.09, -2.05, 22.0], [-8.86, -1.02, 23.79], [-7.09, -2.05, 25.59], [-8.87, -1.03, 29.08], [-7.06, -2.04, 30.84], [-8.84, -1.02, 32.64], [-8.87, 1.02, 7.82], [-10.64, 2.05, 9.61], [-8.87, 1.02, 11.4], [-10.64, 2.05, 14.88], [-8.86, 1.02, 16.68], [-10.64, 2.05, 18.47], [-8.86, 1.02, 22.0], [-10.64, 2.05, 23.79], [-8.86, 1.02, 25.59], [-10.64, 2.05, 29.09], [-8.86, 1.03, 30.86], [-10.62, 2.04, 32.69], [-3.55, -2.05, 7.82], [-5.33, -1.02, 9.61], [-3.55, -2.05, 11.4], [-5.32, -1.02, 14.88], [-3.55, -2.05, 16.68], [-5.32, -1.02, 18.47], [-3.55, -2.05, 22.0], [-5.32, -1.02, 23.79], [-3.55, -2.05, 25.59], [-5.3, -1.03, 29.06], [-3.56, -2.04, 30.89], [-5.33, -1.03, 32.68], [-5.32, 1.02, 7.82], [-7.1, 2.05, 9.61], [-5.32, 1.02, 11.4], [-7.09, 2.05, 14.88], [-5.32, 1.02, 16.68], [-7.09, 2.05, 18.47], [-5.32, 1.02, 22.0], [-7.09, 2.05, 23.79], [-5.32, 1.02, 25.59], [-7.08, 2.03, 29.06], [-5.32, 1.0, 30.87], [-7.09, 2.03, 32.64], [-7.1, 4.09, 7.82], [-7.1, -4.09, 9.61], [-7.1, 4.09, 11.4], [-8.86, 5.12, 14.88], [-7.09, 4.09, 16.68], [-8.86, 5.12, 18.47], [-7.09, 4.09, 22.0], [-8.86, 5.12, 23.79], [-7.09, 4.09, 25.59], [-8.86, 5.1, 29.08], [-7.07, 4.07, 30.85], [-8.82, 5.12, 32.63], [-1.78, 1.02, 7.82], [-3.55, 2.05, 9.61], [-1.78, 1.02, 11.4], [-3.55, 2.05, 14.88], [-1.77, 1.02, 16.68], [-3.55, 2.05, 18.47], [-1.77, 1.02, 22.0], [-3.55, 2.05, 23.79], [-1.77, 1.02, 25.59], [-3.53, 2.06, 29.1], [-1.75, 1.04, 30.88], [-3.55, 2.06, 32.65], [-3.55, 4.09, 7.82], [-5.33, 5.12, 9.61], [-3.55, 4.09, 11.4], [-5.32, 5.12, 14.88], [-3.55, 4.09, 16.68], [-5.32, 5.12, 18.47], [-3.55, 4.09, 22.0], [-5.32, 5.12, 23.79], [-3.55, 4.09, 25.59], [-5.3, 5.13, 29.08], [-3.54, 4.12, 30.88], [-5.33, 5.11, 32.68], [-8.87, -5.12, 7.82], [-10.64, -4.09, 9.61], [-8.87, -5.12, 11.4], [-10.64, -4.09, 14.88], [-8.86, -5.12, 16.68], [-10.64, -4.09, 18.47], [-8.86, -5.12, 22.0], [-10.64, -4.09, 23.79], [-8.86, -5.12, 25.59], [-10.62, -4.1, 29.09], [-8.86, -5.12, 30.89], [-10.62, -4.1, 32.71], [-10.64, -2.05, 7.82], [-1.78, 5.12, 9.61], [-10.64, -2.05, 11.4], [-1.77, 5.12, 14.88], [-10.64, -2.05, 16.68], [-1.77, 5.12, 18.47], [-10.64, -2.05, 22.0], [-1.77, 5.12, 23.79], [-10.64, -2.05, 25.59], [-1.76, 5.12, 29.09], [-10.64, -2.06, 30.89], [-1.76, 5.11, 32.69], [-1.78, 7.17, 7.82], [-1.78, -1.02, 9.61], [-1.78, 7.16, 11.4], [-3.55, 8.19, 14.88], [-1.77, 7.17, 16.68], [-3.55, 8.19, 18.47], [-1.77, 7.17, 22.0], [-3.55, 8.19, 23.79], [-1.77, 7.17, 25.59], [-3.54, 8.19, 29.1], [-1.76, 7.15, 30.89], [-1.77, -1.02, 32.65], [-4.06, 2.81, 52.72], [-3.41, 0.7, 52.09], [-2.96, 3.99, 51.97], [-9.62, -3.42, 51.3], [-3.26, 0.86, 49.74], [-1.64, 5.4, 48.93], [-2.16, 2.03, 48.96], [-1.06, 3.2, 48.16], [-1.47, 5.59, 46.5], [-0.91, 3.39, 45.75], [-4.27, 2.47, 45.75], [-0.34, 1.2, 45.0], [-0.83, 3.5, 43.3], [-3.11, 3.76, 42.55], [-10.37, -1.46, 42.55], [-2.54, 1.56, 41.8], [-2.92, 3.98, 40.12], [-2.35, 1.76, 39.36], [-1.83, 5.13, 39.3], [-8.53, -2.28, 38.53], [-2.11, 2.03, 36.98], [-11.16, 0.41, 36.16], [-0.99, 3.22, 36.27], [-10.52, -1.74, 35.55], [-7.96, -1.49, 52.72], [-7.31, -3.6, 52.09], [-6.86, -0.31, 51.97], [-2.89, -1.57, 51.3], [-7.16, -3.44, 49.74], [-5.54, 1.1, 48.93], [-6.06, -2.27, 48.96], [-4.96, -1.1, 48.16], [-5.37, 1.29, 46.5], [-4.81, -0.91, 45.75], [-8.17, -1.83, 45.75], [-6.01, 6.11, 45.0], [-4.73, -0.8, 43.3], [-7.01, -0.54, 42.55], [-3.63, 0.38, 42.55], [-6.44, -2.74, 41.8], [-6.82, -0.31, 40.12], [-6.26, -2.53, 39.36], [-5.73, 0.84, 39.3], [-1.81, -0.45, 38.52], [-6.01, -2.21, 36.98], [-4.4, 2.27, 36.18], [-4.89, -1.04, 36.26], [-3.78, 0.14, 35.5], [-1.22, 0.35, 52.72], [-2.34, 7.45, 52.09], [-10.76, -4.61, 51.97], [-8.56, 3.34, 51.3], [-2.2, 7.62, 49.74], [-9.44, -3.2, 48.93], [-11.73, 2.65, 48.96], [-10.63, 3.81, 48.16], [-9.27, -3.01, 46.5], [-10.48, 4.0, 45.75], [-1.44, 0.01, 45.75], [-9.91, 1.81, 45.0], [-10.41, 4.11, 43.3], [-10.91, -4.84, 42.55], [-7.54, -3.92, 42.55], [-12.11, 2.18, 41.8], [-10.71, -4.62, 40.12], [-11.95, 2.36, 39.36], [-9.63, -3.47, 39.3], [-7.46, 4.48, 38.51], [-11.73, 2.62, 36.99], [-8.32, -2.03, 36.18], [-10.59, 3.83, 36.37], [-7.7, -4.19, 35.7], [-6.9, 5.27, 52.72], [-6.25, 3.15, 52.09], [-5.8, 6.45, 51.97], [-1.82, 5.18, 51.3], [-6.1, 3.32, 49.74], [-2.7, -1.35, 48.93], [-4.99, 4.49, 48.96], [-3.9, 5.65, 48.16], [-2.53, -1.17, 46.5], [-3.74, 5.85, 45.75], [-7.11, 4.92, 45.75], [-3.18, 3.65, 45.0], [-3.67, 5.95, 43.3], [-5.94, 6.21, 42.55], [-2.57, 7.13, 42.55], [-5.38, 4.02, 41.8], [-5.76, 6.43, 40.12], [-5.2, 4.21, 39.36], [-2.91, -1.62, 39.31], [-11.37, 0.15, 38.51], [-4.93, 4.52, 37.0], [-1.59, -0.22, 36.17], [-3.81, 5.68, 36.26], [-2.71, 6.86, 35.52], [-10.8, 0.97, 52.72], [-10.15, -1.15, 52.09], [-9.7, 2.15, 51.97], [-5.72, 0.88, 51.3], [-10.0, -0.98, 49.74], [-8.37, 3.56, 48.93], [-8.89, 0.19, 48.96], [-7.8, 1.35, 48.16], [-8.21, 3.74, 46.5], [-7.64, 1.55, 45.75], [-11.01, 0.62, 45.75], [-7.08, -0.65, 45.0], [-7.57, 1.65, 43.3], [-9.84, 1.91, 42.55], [-6.47, 2.83, 42.55], [-9.28, -0.28, 41.8], [-9.66, 2.15, 40.11], [-9.1, -0.07, 39.36], [-8.58, 3.3, 39.28], [-4.62, 2.0, 38.53], [-8.87, 0.21, 36.98], [-7.22, 4.76, 36.17], [-7.73, 1.41, 36.32], [-6.61, 2.61, 35.64]], "largest_force_eV_per_A": 0.009}, "notes_on_the_results": {"warnings": ["In the slab of LaCuO₂, the elements' potentials have shifted from the bulk's by amounts that differ by 0.37 eV, and their mean places its edges."]}, "run_times": ["structure search with the learned potential PET-MAD and D3 (240 atoms): 277 s on 16 vCPUs (AMD EPYC).", "r²SCAN+rVV10 potentials and edges of a bulk crystal in our DFT code, 2 runs (4 to 6 atoms): 4 to 9 s each on 16 vCPUs (AMD EPYC, Intel Xeon).", "HSE06 band edges of a bulk crystal in our DFT code, 2 runs (4 to 6 atoms): 7 to 31 s each on 16 vCPUs (AMD EPYC, Intel Xeon).", "r²SCAN+rVV10 relaxation of a slab in our DFT code, 3 runs (120 to 240 atoms): 112 to 1,700 s each on 16 vCPUs (Intel Xeon).", "r²SCAN+rVV10 single point of a slab in our DFT code (240 atoms): 596 s on 60 vCPUs (Intel Xeon).", "r²SCAN+rVV10 single point of a slab in our DFT code, 2 runs (120 atoms): 156 to 203 s each on 16 vCPUs (AMD EPYC, Intel Xeon)."]}